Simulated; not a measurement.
{"series": "Ordered monolayers: R–SH → RS* + H*; bare GaN(10-10); 4.06 molecules per nm²", "what_changes": "the tail", "about": "These values are gathered from the members' own records, and the series may have further members that aren't given here. A pair of members is compared in the methods that have both. The methods disagree on it if two put it in opposite orders, each by more than any stated margin, and it's otherwise too close to tell if one is within that margin. Signs are counted likewise. A percentage is null where the mean size is within the margin. Agreement between methods doesn't show that they're right.", "quantities": [{"quantity": "the energy of the equation, per molecule, in eV", "methods_and_checks": ["Plane-wave PAW DFT in VASP 6.6.1, at 0 K with no vibrations. rev-vdW-DF2 relaxed the structures, and r²SCAN+rVV10, optB88-vdW and BEEF-vdW are single points on those. These calculations missed our marks against measured monolayers, as their changes of work function are off by 69 to 87%, mostly too negative, and their energies are unchecked. A second, harder search of 55 random layers found a packing over 0.1 eV lower for 3 of them, by up to 0.3 eV (16%). It moved their changes of work function, which depend strongly on the packing, by about 0.14 eV (12%) on average, and by up to 1.6 eV."], "members": [{"member": "R = ethyl", "rev-vdW-DF2": -2.8, "r²SCAN+rVV10": -3.01, "optB88-vdW": -2.94, "BEEF-vdW": -2.53}, {"member": "R = butyl", "rev-vdW-DF2": -2.96, "r²SCAN+rVV10": -3.16, "optB88-vdW": -3.15, "BEEF-vdW": -2.67}, {"member": "R = pentafluorophenyl", "rev-vdW-DF2": -2.87, "r²SCAN+rVV10": -3.2, "optB88-vdW": -3.14, "BEEF-vdW": -2.63}, {"member": "R = phenyl", "rev-vdW-DF2": -2.94, "r²SCAN+rVV10": -3.17, "optB88-vdW": -3.15, "BEEF-vdW": -2.63}, {"member": "R = benzyl", "rev-vdW-DF2": -3.07, "r²SCAN+rVV10": -3.3, "optB88-vdW": -3.3, "BEEF-vdW": -2.73}, {"member": "R = octyl", "rev-vdW-DF2": -3.3, "r²SCAN+rVV10": -3.51, "optB88-vdW": -3.64, "BEEF-vdW": -2.92}, {"member": "R = 11-aminoundecyl", "rev-vdW-DF2": -3.68, "r²SCAN+rVV10": -3.91, "optB88-vdW": -4.16, "BEEF-vdW": -3.2}, {"member": "R = 11-hydroxyundecyl", "rev-vdW-DF2": -3.68, "r²SCAN+rVV10": -3.91, "optB88-vdW": -4.15, "BEEF-vdW": -3.19}, {"member": "R = undec-10-enyl", "rev-vdW-DF2": -3.5, "r²SCAN+rVV10": -3.73, "optB88-vdW": -3.93, "BEEF-vdW": -3.08}, {"member": "R = 12,12,12-trifluorododecyl", "rev-vdW-DF2": -3.66, "r²SCAN+rVV10": -3.92, "optB88-vdW": -4.18, "BEEF-vdW": -3.19}, {"member": "R = biphenyl-4-yl", "rev-vdW-DF2": -3.34, "r²SCAN+rVV10": -3.59, "optB88-vdW": -3.69, "BEEF-vdW": -2.9}, {"member": "R = dodecyl", "rev-vdW-DF2": -3.66, "r²SCAN+rVV10": -3.88, "optB88-vdW": -4.14, "BEEF-vdW": -3.19}, {"member": "R = octadecyl", "rev-vdW-DF2": -4.19, "r²SCAN+rVV10": -4.42, "optB88-vdW": -4.89, "BEEF-vdW": -3.58}], "agreement": {"margin": 0.1, "all methods": {"on_each_member's_sign": {"agree": 13, "disagree": 0}, "on_each_pair's_order": {"agree": 63, "disagree": 0, "too_close_to_tell": 15}}, "r²SCAN+rVV10 against rev-vdW-DF2": {"on_each_member's_sign": {"agree": 13, "disagree": 0}, "on_each_pair's_order": {"agree": 66, "disagree": 0, "too_close_to_tell": 12}, "mean_difference": -0.235, "mean_absolute_difference_as_percent_of_the_mean_size": 7.0, "mean_absolute_difference_in_changes_between_members_as_percent_of_their_mean_size": 6.5}, "optB88-vdW against rev-vdW-DF2": {"on_each_member's_sign": {"agree": 13, "disagree": 0}, "on_each_pair's_order": {"agree": 67, "disagree": 0, "too_close_to_tell": 11}, "mean_difference": -0.37, "mean_absolute_difference_as_percent_of_the_mean_size": 11.0, "mean_absolute_difference_in_changes_between_members_as_percent_of_their_mean_size": 38.9}, "BEEF-vdW against rev-vdW-DF2": {"on_each_member's_sign": {"agree": 13, "disagree": 0}, "on_each_pair's_order": {"agree": 63, "disagree": 0, "too_close_to_tell": 15}, "mean_difference": 0.401, "mean_absolute_difference_as_percent_of_the_mean_size": 11.9, "mean_absolute_difference_in_changes_between_members_as_percent_of_their_mean_size": 25.9}}}, {"quantity": "the change of work function, in eV", "methods_and_checks": ["Plane-wave PAW DFT in VASP 6.6.1, at 0 K with no vibrations. rev-vdW-DF2 relaxed the structures, and r²SCAN+rVV10, optB88-vdW and BEEF-vdW are single points on those. These calculations missed our marks against measured monolayers, as their changes of work function are off by 69 to 87%, mostly too negative, and their energies are unchecked. A second, harder search of 55 random layers found a packing over 0.1 eV lower for 3 of them, by up to 0.3 eV (16%). It moved their changes of work function, which depend strongly on the packing, by about 0.14 eV (12%) on average, and by up to 1.6 eV."], "members": [{"member": "R = ethyl", "rev-vdW-DF2": -0.91, "r²SCAN+rVV10": -0.85, "optB88-vdW": -0.9, "BEEF-vdW": -0.78}, {"member": "R = butyl", "rev-vdW-DF2": -0.87, "r²SCAN+rVV10": -0.82, "optB88-vdW": -0.86, "BEEF-vdW": -0.75}, {"member": "R = pentafluorophenyl", "rev-vdW-DF2": 0.87, "r²SCAN+rVV10": 0.89, "optB88-vdW": 0.91, "BEEF-vdW": 1.05}, {"member": "R = phenyl", "rev-vdW-DF2": -0.71, "r²SCAN+rVV10": -0.66, "optB88-vdW": -0.69, "BEEF-vdW": -0.57}, {"member": "R = benzyl", "rev-vdW-DF2": -0.91, "r²SCAN+rVV10": -0.85, "optB88-vdW": -0.89, "BEEF-vdW": -0.77}, {"member": "R = octyl", "rev-vdW-DF2": -0.88, "r²SCAN+rVV10": -0.81, "optB88-vdW": -0.86, "BEEF-vdW": -0.75}, {"member": "R = 11-aminoundecyl", "rev-vdW-DF2": -1.03, "r²SCAN+rVV10": -0.98, "optB88-vdW": -1.01, "BEEF-vdW": -0.89}, {"member": "R = 11-hydroxyundecyl", "rev-vdW-DF2": -0.99, "r²SCAN+rVV10": -0.94, "optB88-vdW": -0.98, "BEEF-vdW": -0.85}, {"member": "R = undec-10-enyl", "rev-vdW-DF2": -0.64, "r²SCAN+rVV10": -0.57, "optB88-vdW": -0.63, "BEEF-vdW": -0.52}, {"member": "R = 12,12,12-trifluorododecyl", "rev-vdW-DF2": 0.73, "r²SCAN+rVV10": 0.81, "optB88-vdW": 0.75, "BEEF-vdW": 0.87}, {"member": "R = biphenyl-4-yl", "rev-vdW-DF2": -0.67, "r²SCAN+rVV10": -0.62, "optB88-vdW": -0.66, "BEEF-vdW": -0.53}, {"member": "R = dodecyl", "rev-vdW-DF2": -0.87, "r²SCAN+rVV10": -0.81, "optB88-vdW": -0.86, "BEEF-vdW": -0.75}, {"member": "R = octadecyl", "rev-vdW-DF2": -0.87, "r²SCAN+rVV10": -0.81, "optB88-vdW": -0.86, "BEEF-vdW": -0.75}], "agreement": {"margin": 0.3, "all methods": {"on_each_member's_sign": {"agree": 13, "disagree": 0}, "on_each_pair's_order": {"agree": 27, "disagree": 0, "too_close_to_tell": 51}}, "r²SCAN+rVV10 against rev-vdW-DF2": {"on_each_member's_sign": {"agree": 13, "disagree": 0}, "on_each_pair's_order": {"agree": 27, "disagree": 0, "too_close_to_tell": 51}, "mean_difference": 0.0562, "mean_absolute_difference_as_percent_of_the_mean_size": 6.7, "mean_absolute_difference_in_changes_between_members_as_percent_of_their_mean_size": 2.7}, "optB88-vdW against rev-vdW-DF2": {"on_each_member's_sign": {"agree": 13, "disagree": 0}, "on_each_pair's_order": {"agree": 27, "disagree": 0, "too_close_to_tell": 51}, "mean_difference": 0.0162, "mean_absolute_difference_as_percent_of_the_mean_size": 1.9, "mean_absolute_difference_in_changes_between_members_as_percent_of_their_mean_size": 1.5}, "BEEF-vdW against rev-vdW-DF2": {"on_each_member's_sign": {"agree": 13, "disagree": 0}, "on_each_pair's_order": {"agree": 27, "disagree": 0, "too_close_to_tell": 51}, "mean_difference": 0.135, "mean_absolute_difference_as_percent_of_the_mean_size": 16.1, "mean_absolute_difference_in_changes_between_members_as_percent_of_their_mean_size": 2.8}}}]}